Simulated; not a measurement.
{"formula": "YIr2Al9", "space_group": "I4_1/amd", "property": "Bader charges", "method": {"name": "r²SCAN, with Bader's analysis of the density", "program": "our DFT code", "known_error": "In our tests on over 100 crystals, our DFT code's and VASP's mean charges of an element differed by 0.01 e in the median, and by about 0.3 e at most, in perchlorates, where our DFT code's match a calculation with all the electrons."}, "notes": ["Sites are numbered by element in the order of the structure's list, and are given only where an element's atoms differ by 0.05 e or more.", "A Bader charge is not an oxidation state: in a salt it's usually smaller, and in an alloy it also counts how the atoms share the space.", "Our own script averages the atoms' charges, and gives any maximum of the density on a bond between two like atoms of a non-metal or metalloid to those atoms.", "Electrons between the atoms, as in an electride, count as an atom's unless the density has a maximum there.", "The values leave out spin–orbit coupling."], "structure": {"origin_choice": 2, "cell": {"a": 10.706, "c": 6.836}, "sites": [["Y", "4a", 0, 0.75, 0.125], ["Ir", "8d", 0, 0, 0.5], ["Al", "4b", 0, 0.25, 0.375], ["Al", "32i", 0.1216, 0.0507, 0.183]], "relaxed_in": "r²SCAN", "starting_structure": "a guess, made by putting other elements into a known structure and scaling its cell"}, "values": {"mean_charges_e": {"Y": 1.61, "Ir": -5.59, "Al": 1.06}, "charges_of_unlike_sites_e": {"Al1": 1.55, "Al2": 1.0}, "mean_basin_volumes_Å3": {"Y": 17.0, "Ir": 39.7, "Al": 11.1}}, "ground_state": {"method": "r²SCAN", "program": "our DFT code", "energy_above_hull_meV_per_atom": 78, "magnetic_order": "none"}, "run_times": {"this_property": ["Our DFT code, r²SCAN single point with Bader charges (24 atoms, 256 k-points): 27 s on 16 vCPUs (AMD EPYC)."]}}